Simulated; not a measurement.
{"formula": "NaMg2IO6", "space_group": "Pnnm", "property": "elastic stiffness", "method": {"name": "r²SCAN, from the stresses under strains of about 1% with the atoms relaxed, at 0 K", "program": "dft", "known_error": "In our tests of r²SCAN on semiconductors and insulators without moments, the bulk modulus was typically 6% from the measured one (167 crystals), and the shear modulus 4%, mostly too high (57)."}, "notes": ["The constants are the independent ones, in Voigt's notation, with x along a and y in the plane of a and b.", "The first three moduli are a polycrystal's, as Hill's means of Reuss's and Voigt's bounds, and they give the sound speeds and the Debye temperature. The hydrostatic bulk modulus is a single crystal's, in the limit of zero pressure. The minimum conductivity is Cahill's estimate of what vibrations alone would carry in the same solid fully disordered, at high temperature, and isn't the crystal's.", "An elastically stable crystal can still have unstable vibrations.", "The values leave out spin–orbit coupling.", "The remaining notes are on the crystal's structure and ground state.", "The gap in r²SCAN is typically 20 to 30% too narrow, by our tests."], "values": {"bulk_modulus_GPa": 117, "shear_modulus_GPa": 72.6, "young_modulus_GPa": 181, "poisson_ratio": 0.24, "elastically_stable": true, "elastic_constants_GPa": {"C11": 235, "C12": 62.7, "C13": 67.2, "C22": 224, "C23": 75.9, "C33": 185, "C44": 75.0, "C55": 77.4, "C66": 66.7}, "density_g_per_cm3": 4.27, "hydrostatic_bulk_modulus_GPa": 117, "bulk_modulus_bounds_GPa": [117, 117], "shear_modulus_bounds_GPa": [72.2, 73.1], "universal_anisotropy_index": 0.07, "bulk_over_shear_modulus": 1.61, "young_moduli_along_x_y_z_GPa": [204, 187, 150], "linear_compressibilities_along_x_y_z_per_TPa": [2.6, 2.58, 3.39], "longitudinal_sound_speed_km_per_s": 7.08, "transverse_sound_speed_km_per_s": 4.13, "mean_sound_speed_km_per_s": 4.58, "debye_temperature_K": 604, "minimum_lattice_thermal_conductivity_W_per_m_K": 1.7}, "structure": {"cell": {"a": 5.214, "b": 5.381, "c": 8.169}, "sites": [["Na", "2a", 0, 0, 0], ["Mg", "4f", 0, 0.5, 0.2059], ["I", "2b", 0, 0, 0.5], ["O", "4g", 0.1913, 0.3342, 0], ["O", "8h", 0.1479, 0.2068, 0.3373]], "relaxed_in": "r²SCAN", "starting_structure": "a guess, made by putting other elements into another crystal's structure, and relaxing or resizing it with learned potentials"}, "ground_state": {"method": "r²SCAN", "program": "dft", "energy_above_hull_meV_per_atom": 0, "magnetic_order": "none"}, "run_times": {"this_property": ["r²SCAN relaxation in a fixed cell for the elastic constants, 6 runs (20 atoms, 90 k-points): from 7 s (4 steps) to 19 s (5 steps) on 16 vCPUs, summing to 78 s."]}}